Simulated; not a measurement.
{"formula": "CsSb2Cl7", "space_group": "P-1", "property": "orbital make-up of the electronic states", "method": {"name": "r²SCAN+rVV10, with Löwdin's projections of the states", "program": "our DFT code", "known_error": "In our tests on 61 crystals, our DFT code and VASP agreed within 0.05 eV on a centre and 1 point on a share nine times in ten, but another choice of orbitals often changes a share by 10 to 60% of itself, and typically moves a centre by 0.1 eV, or by 0.3 for an early metal's d and 0.7 for a metal's p."}, "notes": ["Our DFT code projects the states on free atoms' orbitals, made orthogonal by Löwdin's method, and our own script averages over energy, so counts and shares are approximate.", "A shell's centre is the mean energy of the middle 80% of its filled states, over all its element's atoms, and its marks are the means around their 10% and 90% points. Its count includes its share of the bonds, so a formally empty shell has one too.", "Energies are from the valence-band top, and states are counted down to −17 eV. A shell may have gaps between its marks, so its centre is a mean and needn't be a level. Weight in a distant band can pull a mark far out, and the centre too.", "The shares of the highest filled and the lowest empty state are means over any states that are degenerate with them. Those within 0.3 eV can differ, since a flatter band nearby can outweigh that state.", "The rest of the states lies in shells that aren't named, such as most elements' outer s, or in no orbital, as between the atoms. Most metals' empty p shells aren't projected on, so their neighbours' counts and shares take in part of that weight.", "The empty d shell of Cs isn't projected on, so the other atoms' shares take in part of that weight.", "These states are calculated without spin–orbit coupling, which would split Cs 5p and Sb 5p.", "The remaining notes are on the crystal's structure and ground state.", "The gap of a halide in r²SCAN+rVV10 is typically 25 to 35% too narrow, by our tests."], "caution": "The crystal's structure or ground state is in some doubt; see the notes after the results.", "values": {"filled_shells": {"Cs 5p": {"electrons_per_atom": 6.0, "centre_eV": -6.3, "lower_mark_eV": -6.3, "upper_mark_eV": -5.9}, "Sb 5s": {"electrons_per_atom": 1.9, "centre_eV": -6.97, "lower_mark_eV": -12.5, "upper_mark_eV": -0.3}, "Sb 5p": {"electrons_per_atom": 2.0, "centre_eV": null, "lower_mark_eV": null, "upper_mark_eV": -1.6}, "Cl 3p": {"electrons_per_atom": 5.5, "centre_eV": -1.95, "lower_mark_eV": -4.1, "upper_mark_eV": -0.7}}, "shares_within_0.3_eV_of_the_valence_band_top_percent": {"Cl 3p": 74, "Sb 5s": 18, "Sb 5p": 7, "the rest": 1}, "shares_within_0.3_eV_of_the_conduction_band_bottom_percent": {"Sb 5p": 63, "Cl 3p": 23, "Sb 5s": 2, "the rest": 12}, "shares_of_the_highest_filled_state_percent": {"Cl 3p": 74, "Sb 5s": 19, "Sb 5p": 6, "the rest": 1}, "shares_of_the_lowest_empty_state_percent": {"Sb 5p": 61, "Cl 3p": 23, "Sb 5s": 4, "the rest": 13}}, "structure": {"cell": {"a": 6.913, "b": 9.14, "c": 10.586, "alpha": 78.6, "beta": 75.57, "gamma": 73.34}, "sites": [["Cs", "2i", 0.0844, 0.1693, 0.1583], ["Sb", "2i", 0.2876, 0.6387, 0.161], ["Sb", "2i", 0.4641, 0.2633, 0.5], ["Cl", "2i", 0.0801, 0.2493, 0.8059], ["Cl", "2i", 0.2528, 0.5015, 0.9918], ["Cl", "2i", 0.1832, 0.385, 0.3553], ["Cl", "2i", 0.2338, 0.8327, 0.3729], ["Cl", "2i", 0.3652, 0.9284, 0.6464], ["Cl", "2i", 0.3393, 0.5633, 0.6421], ["Cl", "2i", 0.3475, 0.8578, 0.9915]], "relaxed_in": "r²SCAN+rVV10", "starting_structure": "a guess, made by putting other elements into another crystal's structure, and relaxing or resizing it with learned potentials"}, "ground_state": {"method": "r²SCAN+rVV10", "program": "our DFT code", "energy_above_hull_meV_per_atom": 5, "magnetic_order": "none"}, "notes_on_the_results": {"notes": ["Part of Sb 5p lies far down, among the s bands, which pull its lower mark down to −14.4 eV, and can pull its centre too, which comes out at −4.66 eV, so neither is given as a value.", "The highest energy at which Cs 5p holds most of the states is −6.20 eV, and the next band begins 2.00 eV above that.", "The remaining notes are on the crystal's structure and ground state.", "The crystal's relaxation moved far from the starting structure."]}, "run_times": {"this_property": ["Our DFT code, r²SCAN+rVV10 single point with density of states (20 atoms, 36 k-points, 378-point k-mesh for the density of states): 2.9 min on 16 vCPUs (Intel Xeon)."]}}